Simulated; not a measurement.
{"material": "Amm2 BaTiO₃(010) on Fm-3m PbF₂(110)", "family": "junctions of semiconductors and insulators", "design": {"substrate": "PbF2", "film": "BaTiO3 Amm2", "fit": 1}, "method": "One abrupt interface between two stoichiometric slabs in vacuum, at 0 K, with the film strained to the substrate. Indices are on the axes of each space group's standard setting. Each crystal was relaxed beforehand in r²SCAN+rVV10 in VASP. The learned potential PET-MAD ranked its faces and endings, and with D3 chose the arrangement, and but for magnetic metals and some other magnets set the film's thinning and inner displacements and each slab's far face, which DFT holds as they are. r²SCAN+rVV10 in our DFT code (PAW, 480 eV, dipole correction) relaxed up to 6 Å on each side of the interface, and the same atoms of each slab alone, for up to three pairs of endings. The values are those of the pair with the highest work of separation less the cost of its two cuts, which is the potential's less what the bare slabs gain in DFT. Band edges are those of the unstrained bulk crystals in HSE06, plus any spin–orbit shift, lined up by the atoms' potentials in each slab's middle, and followed to the interface along any field there. The spin–orbit shifts of PbF₂ are HSE06's own, on that build. They're how far the whole zone's edges move, against the mean potential, when the coupling is turned on. The spin–orbit shifts of BaTiO₃ are from r²SCAN in VASP.", "check_against_measurements": {"summary": "The valence offsets were compared with published measurements on 103 pairs, whatever face was measured, and the conduction offsets on 40, many of them derived from measured gaps. They were 0.91 and 0.93 eV off (root mean square). Half of the valence offsets were within 0.38 eV, but 19 missed by over 1 eV, and the worst by 3.9 eV. Sorted afterwards, those with a face that is said to be made neutral by a partly filled plane, or with a warning of a field, did no better than predicting no change, and those with a gap of over 6 eV were about 1.2 eV off. The work and the dipole are unchecked. About a fifth of the library was added after this comparison: most of its magnets, ordered alloys and semimetals, every crystal of over 24 atoms, and those with Pr, Nd or a noble gas.", "properties": {"valence offset": {"bar": "missed, with a mean error in a change of 0.92 eV, against a bar of 0.35 and 1.76 for predicting no change", "least_change_taken_as_resolved": "0.95 eV"}, "conduction offset": {"bar": "missed, with a mean error in a change of 0.70 eV, against a bar of 0.35 and 1.42 for predicting no change", "least_change_taken_as_resolved": "0.95 eV"}}}, "known_limit": "Our DFT code often warns that a k-mesh, which is shifted off Γ, lacks the crystal's symmetry. For 107 bulk crystals with that warning, the HSE06 gaps were within 0.1 eV of VASP's. Its effect on the slabs is untested.", "warnings": ["Nothing tests how far the two crystals would react in time, or whether this interface could be grown. Other faces, endings or oxygen contents can give very different values."], "caution": "Some of these results are doubtful; see the notes after them.", "substrate": {"formula": "PbF2", "space_group": "Fm-3m", "lattice_lengths_A": [5.894, 5.894, 5.894], "face": "(110)", "cells_in_the_ending": 1, "outer_planes_before_relaxing": "PbF₂, PbF₂ at 2.1 Å", "on_the_relaxed_bare_face": "each element's outermost atom lies at a depth of 0.0 Å for Pb and 0.1 Å for F", "hse06_gap_eV": 5.32, "r2scan_rvv10_gap_without_spin_orbit_coupling_eV": 4.88, "spin_orbit_coupling_included": true, "bare_ionisation_energy_eV": 7.15, "bare_electron_affinity_eV": 1.82}, "film": {"formula": "BaTiO3", "space_group": "Amm2", "lattice_lengths_A": [3.972, 5.668, 5.683], "face": "(010)", "cells_in_the_ending": 1, "outer_planes_before_relaxing": "O, BaTiO at 1.4 Å, O₂ at 2.8 Å (the cut goes through a plane of O₂, and leaves it partly filled, with O)", "on_the_relaxed_bare_face": "each element's outermost atom lies at a depth of 0.0 Å for O, 1.0 Å for Ba and 1.2 Å for Ti", "note": "The lattice lengths are the unstrained crystal's, and the bare levels the strained film's.", "hse06_gap_eV": 3.52, "r2scan_rvv10_gap_without_spin_orbit_coupling_eV": 2.44, "spin_orbit_coupling_included": true, "bare_ionisation_energy_eV": 6.87, "bare_electron_affinity_eV": 3.36}, "fit": "1 cell of BaTiO₃(010) on 1 of PbF₂(110), with [100] along [1-10], in 24.6 Å² and 62 atoms; the film is strained by +4.9% and +3.7% in the plane and −1.3% along its normal", "values": {"valence_offset_eV": 1.41, "conduction_offset_eV": -0.4, "work_of_separation_J_per_m2": 1.23, "shortest_distance_across_A": 2.12, "interface_dipole_eV": 1.14, "alignment": "straddling (type I), with the lower conduction edge in BaTiO₃ and the higher valence edge in BaTiO₃"}, "standard_errors": {}, "definitions": {"valence_offset_eV": "The film's valence edge less the substrate's.", "conduction_offset_eV": "The film's conduction edge less the substrate's.", "work_of_separation_J_per_m2": "The energy to part the interface into two relaxed slabs, with the film still strained.", "shortest_distance_across_A": "The shortest distance between an atom of the substrate and one of the film.", "interface_dipole_eV": "How far joining raises the film's levels against the substrate's, from where a common vacuum level puts them."}, "search": ["the learned potential PET-MAD, with D3's dispersion, relaxed 32 placings, and has a work of separation of 1.33 J/m² for this one", "PbF₂ ends, before relaxing and in one cell of its face, in PbF₂, PbF₂ at 2.1 Å", "BaTiO₃ ends, before relaxing and in one cell of its face, in O, BaTiO at 1.4 Å, O₂ at 2.8 Å (the cut goes through a plane of O₂, and leaves it partly filled, with O)"], "other_endings": [], "bonding": "shortest distance across 2.12 Å (Ti–F, the film's atom first); contacts within 1.17 times their covalent radii and 0.7 Å of both atoms' shortest: Ti–F 4.1 per nm² at 2.12 Å, O–Pb 4.1 per nm² at 2.14 Å, Ba–F 4.1 per nm² at 2.78 Å", "structure": {"cell_A": [[4.168, 0.0, 0.0], [0.0, 5.894, 0.0], [0.0, 0.0, 51.2]], "symbols": "Pb F F Pb F F Pb F F Pb F F Pb F F Pb F F Pb F F Pb F F Pb F F O Ba Ti O O O Ba Ti O O O Ba Ti O O O Ba Ti O O O Ba Ti O O O Ba Ti O O O Ba Ti O O", "substrate_atoms": 27, "positions_from_the_learned_potential_A": [[4.15, 5.89, 6.69], [2.09, 1.39, 6.75], [2.08, 4.5, 6.73], [2.08, 2.95, 8.57], [4.16, 4.49, 8.59], [4.17, 1.4, 8.59], [4.16, 5.89, 10.81], [2.08, 1.46, 10.81], [2.09, 4.43, 10.8], [2.08, 2.95, 12.87], [0.0, 4.42, 12.87], [0.0, 1.47, 12.87], [0.0, 0.0, 14.96], [2.08, 1.47, 14.96], [2.08, 4.42, 14.96], [2.08, 2.95, 17.04], [0.0, 4.42, 17.04], [0.0, 1.47, 17.04], [0.01, 5.86, 19.15], [2.1, 1.57, 19.28], [2.09, 4.45, 19.15], [2.09, 2.92, 21.18], [0.01, 4.33, 21.06], [0.02, 1.51, 21.22], [0.01, 0.17, 23.48], [2.11, 1.36, 23.29], [0.06, 4.24, 25.28], [0.09, 1.16, 44.51], [2.24, 2.58, 43.49], [0.22, 5.81, 43.3], [2.08, 5.44, 43.35], [0.08, 1.03, 41.87], [0.06, 3.88, 42.1], [2.25, 5.56, 40.57], [0.25, 2.72, 40.65], [2.07, 2.57, 40.64], [0.08, 3.96, 39.23], [0.08, 1.01, 39.2], [2.24, 2.65, 37.82], [0.24, 5.69, 37.82], [2.08, 5.51, 37.82], [0.08, 1.01, 36.43], [0.08, 3.96, 36.4], [2.24, 5.59, 35.02], [0.24, 2.74, 35.02], [2.08, 2.56, 35.02], [0.08, 3.96, 33.63], [0.08, 1.01, 33.61], [2.24, 2.65, 32.22], [0.24, 5.69, 32.22], [2.08, 5.51, 32.22], [0.08, 1.05, 30.89], [0.06, 4.0, 30.79], [2.26, 5.62, 29.48], [0.24, 2.77, 29.37], [2.06, 2.62, 29.38], [0.04, 4.02, 28.0], [0.05, 1.1, 28.11], [2.23, 2.67, 26.39], [0.26, 5.72, 26.79], [2.05, 5.55, 26.77], [0.05, 1.1, 25.43]], "relaxed_positions_A": [[4.15, 5.89, 6.69], [2.09, 1.39, 6.75], [2.08, 4.5, 6.73], [2.08, 2.95, 8.57], [4.16, 4.49, 8.59], [4.17, 1.4, 8.59], [4.16, 5.89, 10.81], [2.08, 1.46, 10.81], [2.09, 4.43, 10.8], [2.08, 2.95, 12.87], [0.0, 4.42, 12.87], [0.0, 1.47, 12.87], [0.0, 0.0, 14.96], [2.08, 1.47, 14.96], [2.08, 4.42, 14.96], [2.08, 2.95, 17.04], [0.0, 4.42, 17.04], [0.0, 1.47, 17.04], [0.0, 5.85, 19.17], [2.09, 1.58, 19.26], [2.09, 4.45, 19.11], [2.09, 2.88, 21.19], [0.01, 4.27, 20.97], [0.01, 1.48, 21.22], [0.0, 0.13, 23.49], [2.1, 1.32, 23.24], [0.03, 4.22, 25.26], [0.09, 1.17, 44.5], [2.24, 2.59, 43.47], [0.22, 5.83, 43.29], [2.08, 5.45, 43.34], [0.07, 1.05, 41.86], [0.05, 3.89, 42.09], [2.24, 5.57, 40.56], [0.24, 2.74, 40.63], [2.07, 2.59, 40.63], [0.07, 3.97, 39.22], [0.07, 1.02, 39.19], [2.24, 2.66, 37.8], [0.23, 5.71, 37.81], [2.07, 5.52, 37.8], [0.07, 1.03, 36.42], [0.07, 3.97, 36.39], [2.24, 5.61, 35.01], [0.23, 2.76, 35.01], [2.07, 2.58, 35.01], [0.07, 3.97, 33.62], [0.07, 1.02, 33.59], [2.24, 2.66, 32.21], [0.23, 5.71, 32.21], [2.07, 5.52, 32.21], [0.07, 1.06, 30.86], [0.06, 4.0, 30.76], [2.25, 5.61, 29.47], [0.24, 2.75, 29.37], [2.05, 2.61, 29.36], [0.03, 4.0, 27.98], [0.05, 1.08, 28.09], [2.22, 2.65, 26.41], [0.25, 5.69, 26.78], [2.04, 5.53, 26.75], [0.04, 1.08, 25.4]], "largest_force_eV_per_A": 0.056}, "notes_on_the_results": {"warnings": ["In the slab of BaTiO₃, the elements' potentials have shifted from the bulk's by amounts that differ by 0.74 eV, and their mean places its edges.", "BaTiO₃'s bare levels, and so the dipole, are those of its partly filled plane, and may be far from a real surface's. So may the line-up, where the crystals hardly bond.", "The joined cell has rearranged, moving an atom of F in PbF₂ by 2.9 Å, and another search could end elsewhere.", "The crystals have begun to react or mix, and the values include that. These atoms have lost at least half of their shortest bonds to their own crystal, and are bonded to the other: 1 F of PbF₂ (from Pb to Ti).", "The comparison with measurements had no search of the whole zone, and took every spin–orbit shift from r²SCAN, so it doesn't test how the edges of PbF₂ are found here."]}, "run_times": ["structure search with the learned potential PET-MAD and D3 (62 atoms): 121 s on 16 vCPUs (Intel Xeon).", "r²SCAN+rVV10 potentials and edges of a bulk crystal in our DFT code, 2 runs (3 to 5 atoms): 5 to 17 s each on 16 vCPUs (AMD EPYC, Intel Xeon).", "HSE06 band edges of a bulk crystal in our DFT code, 2 runs (3 to 5 atoms): 6 to 19 s each on 16 vCPUs (AMD EPYC, Intel Xeon).", "r²SCAN+rVV10 relaxation of a slab in our DFT code, 3 runs (27 to 62 atoms): 37 to 224 s each on 16 vCPUs (AMD EPYC, Intel Xeon).", "r²SCAN+rVV10 single point of a slab in our DFT code, 3 runs (27 to 62 atoms): 18 to 153 s each on 16 vCPUs (AMD EPYC, Intel Xeon).", "HSE06 band edges of PbF₂, at listed points and over the zone, in our DFT code (3 atoms): 8 s on 16 vCPUs (AMD EPYC).", "HSE06 band edges of PbF₂ over the zone, without and with spin–orbit coupling, each started from r²SCAN, in our DFT code (3 atoms): 28 s on 16 vCPUs (Intel Xeon).", "HSE06 band edges of BaTiO₃, at listed points and over the zone, in our DFT code (5 atoms): 12 s on 16 vCPUs (Intel Xeon)."]}